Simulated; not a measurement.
{"series": "Mo clusters on Si(111), with one H on each top Si atom", "what_changes": "the number of atoms", "about": "These values are gathered from the members' own records, and the series may have further members that aren't given here. A pair of members is compared in the methods that have both. The methods disagree on it if two put it in opposite orders, each by more than any stated margin, and it's otherwise too close to tell if one is within that margin. Signs are counted likewise. A percentage is null where the mean size is within the margin. Agreement between methods doesn't show that they're right.", "quantities": [{"quantity": "energy per atom over the bulk metal, in eV", "methods_and_checks": ["Slab DFT in our DFT code, on the lowest flat and heaped clusters that a search with learned potentials and DFT found. Each semilocal method relaxed those, and any hybrid's or VASP's values are single points. A positive binding is a gain. One that breaks or much stretches a bond of the slab counts as reacted, and is used only where no other was found, or where most clusters react. A cluster is heaped if an atom sits on top of others, or stands over 1.2 Å above one and clearly further from the slab, so an upright one counts. Any other is called flat, and can be tilted, puckered or even three-dimensional. Either may be a saddle. This method missed our own marks against measurements. In r²SCAN+rVV10, dimers' binding on metals had a median error of 47% (0.09 eV; always guessing the measured median gives 34%), too strong in 6 of 14, with the right sign in 10 of 11 changes over 0.1 eV. Lone atoms' binding, nearly all on metals, had a median error of 26% (0.53 eV; always guessing the measured median gives 15%), too strong in 21 of 26, with the right sign in 48 of 62 changes over 0.1 eV. Whether the flat cluster of six is the lower gave the observed wetting in 50 of 59 pairs, and wrongly said 'wets' in 9 and 'does not wet' in 0, while guessing that metals alone are wetted gets 50. No nitride, silica or passivated face was among these. The search can miss a form's lowest cluster, and the slab, its mesh or a sheet's cell can be too small. A search of twice the effort from another seed, on 25 random pairs whose surface mostly stays intact, ended over 0.1 eV lower for 8 of 129 structures and as much higher for 1 (by at most 1.2 eV, or 11% of that one's binding against free atoms). It found 6 forms that the first hadn't, and missed 3. With a denser mesh (and a metal one layer thicker) or a wider sheet, the binding per atom of 12 clusters of four against free atoms moved by at most 0.09 eV (2%). Heaped less flat moved by at most 0.11 eV (10% of its mean size), but for one case whose new search missed the lowest heap, by 2.0 eV."], "members": [{"member": "2 atoms", "note": "The cluster that the energies use lies wholly beneath the slab's top layer, so they say nothing of how the metal binds to this surface or wets it. The surface reacts, and a lower structure may well have been missed.", "r²SCAN+rVV10": 2.57, "PBEsol": 1.99, "rev-vdW-DF2": 2.51}, {"member": "3 atoms", "note": "The surface reacts, and a lower structure may well have been missed.", "r²SCAN+rVV10": 2.44, "PBEsol": 2.28, "rev-vdW-DF2": 2.34}], "agreement": {"margin": 0.04, "all methods": {"on_each_member's_sign": {"agree": 2, "disagree": 0}, "on_each_pair's_order": {"agree": 0, "disagree": 1}}, "PBEsol against r²SCAN+rVV10": {"on_each_member's_sign": {"agree": 2, "disagree": 0}, "on_each_pair's_order": {"agree": 0, "disagree": 1}, "mean_difference": -0.37, "mean_absolute_difference_as_percent_of_the_mean_size": 14.8, "mean_absolute_difference_in_changes_between_members_as_percent_of_their_mean_size": 323.1}, "rev-vdW-DF2 against r²SCAN+rVV10": {"on_each_member's_sign": {"agree": 2, "disagree": 0}, "on_each_pair's_order": {"agree": 1, "disagree": 0}, "mean_difference": -0.08, "mean_absolute_difference_as_percent_of_the_mean_size": 3.2, "mean_absolute_difference_in_changes_between_members_as_percent_of_their_mean_size": 30.8}}}]}